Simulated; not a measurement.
{"formula": "KUSbO6", "space_group": "Ima2", "property": "orbital make-up of the electronic states", "method": {"name": "r²SCAN, with Löwdin's projections of the states", "program": "our DFT code", "known_error": "In our tests on 61 crystals, our DFT code and VASP agreed within 0.05 eV on a centre and 1 point on a share nine times in ten, but another choice of orbitals often changes a share by 10 to 60% of itself, and typically moves a centre by 0.1 eV, or by 0.3 for an early metal's d and 0.7 for a metal's p."}, "notes": ["Our DFT code projects the states on free atoms' orbitals, made orthogonal by Löwdin's method, and our own script averages over energy, so counts and shares are approximate.", "A shell's centre is the mean energy of the middle 80% of its filled states, over all its element's atoms, and its marks are the means around their 10% and 90% points. Its count includes its share of the bonds, so a formally empty shell has one too.", "What a shell has below the lowest energy that is counted, as in the 2s bands of N, O and F, is left out, so its count can be short.", "Energies are from the valence-band top, and states are counted down to −12 eV, or −17 for K 3p and Sb 5s. A shell may have gaps between its marks, so its centre is a mean and needn't be a level. Weight in a distant band can pull a mark far out, and the centre too.", "In reality the 5f states of U are much changed by spin–orbit coupling and by correlation, which are left out, so their figures are only a rough guide.", "The shares of the highest filled and the lowest empty state are means over any states that are degenerate with them. Those within 0.3 eV can differ, since a flatter band nearby can outweigh that state.", "The rest of the states lies in shells that aren't named, such as most elements' outer s, or in no orbital, as between the atoms. Most metals' empty p shells aren't projected on, so their neighbours' counts and shares take in part of that weight.", "The d shell of U is wide enough to take in part of the neighbours' states, so its weight in the filled states can be too high.", "These states are calculated without spin–orbit coupling, which would split Sb 5p.", "The remaining notes are on the crystal's structure and ground state.", "Where empty 5f levels set the gap, that in r²SCAN can be far narrower than a hybrid functional's, and we haven't tested it against measurement.", "With spin–orbit coupling a gap in r²SCAN is usually too narrow, so it needn't be nearer the real one than the gap without."], "structure": {"cell": {"a": 7.385, "b": 10.704, "c": 7.938}, "sites": [["K", "4b", 0.25, 0.1929, 0], ["U", "4b", 0.25, 0.7482, 0.1077], ["Sb", "4a", 0, 0, 0.3553], ["O", "4b", 0.25, 0.0661, 0.3489], ["O", "4b", 0.25, 0.6855, 0.358], ["O", "8c", 0.051, 0.6262, 0.0317], ["O", "8c", 0.0541, 0.6245, 0.676]], "relaxed_in": "r²SCAN", "starting_structure": "a guess, made by putting other elements into another crystal's structure, and relaxing or resizing it with learned potentials"}, "values": {"filled_shells": {"K 3p": {"electrons_per_atom": 6.0, "centre_eV": -11.8, "lower_mark_eV": -11.9, "upper_mark_eV": -11.7}, "U 6d": {"electrons_per_atom": 1.7, "centre_eV": -3.23, "lower_mark_eV": -5.1, "upper_mark_eV": -1.7}, "U 5f": {"electrons_per_atom": 2.4, "centre_eV": -2.0, "lower_mark_eV": -3.6, "upper_mark_eV": -0.8}, "Sb 5s": {"electrons_per_atom": 0.7, "centre_eV": -7.88, "lower_mark_eV": -12.2, "upper_mark_eV": -5.4}, "Sb 5p": {"electrons_per_atom": 1.0, "centre_eV": -4.52, "lower_mark_eV": -5.9, "upper_mark_eV": -2.3}, "O 2p": {"electrons_per_atom": 4.8, "centre_eV": -2.14, "lower_mark_eV": -4.8, "upper_mark_eV": -0.6}}, "shares_within_0.3_eV_of_the_valence_band_top_percent": {"O 2p": 87, "U 5f": 6, "the rest": 6}, "shares_within_0.3_eV_of_the_conduction_band_bottom_percent": {"U 5f": 99}, "shares_of_the_highest_filled_state_percent": {"O 2p": 88, "U 5f": 7, "the rest": 5}, "shares_of_the_lowest_empty_state_percent": {"U 5f": 99}}, "ground_state": {"method": "r²SCAN", "program": "our DFT code", "energy_above_hull_meV_per_atom": 12, "magnetic_order": "none"}, "notes_on_the_results": {"notes": ["The highest energy at which K 3p holds most of the states is −11.70 eV, and the next band begins 2.65 eV above that."]}, "run_times": {"this_property": ["Our DFT code, r²SCAN single point with density of states (18 atoms, 4×4×4 k-mesh, 9×9×9 k-mesh for the density of states): 94 s on 16 vCPUs (Intel Xeon)."]}}